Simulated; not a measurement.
{"series": "NH₂ replaced by Cl, on AlN(0001), with NH₂ on three in four of the top Al atoms and NH₃ on the rest", "what_changes": "the coverage", "about": "These values are gathered from the members' own records, and the series may have further members that aren't given here. A pair of members is compared in the methods that have both. The methods disagree on it if two put it in opposite orders, each by more than any stated margin, and it's otherwise too close to tell if one is within that margin. Signs are counted likewise. A percentage is null where the mean size is within the margin. Agreement between methods doesn't show that they're right.", "quantities": [{"quantity": "the mean energy of NH₂(surface) + HCl(g) → Cl(surface) + NH₃(g), in eV", "methods_and_checks": ["r²SCAN+rVV10, on the lowest structures that a search on learned potentials and DFT's relaxations found. A mean or a change counts from the starting surface. RPBE, rev-vdW-DF2 and HSE06 are single points on the r²SCAN+rVV10 structures and lattice, and of those only rev-vdW-DF2 has dispersion. The cell keeps the untreated lattice, so a modified layer can be strained. Energies have no zero-point, thermal or spin–orbit terms, and none is a barrier. These values haven't been checked against measurements."], "members": [{"member": "1.0 per nm², or 1/12 for each (1×1) cell of the unreconstructed face", "note": "The added atoms lie on the surface, and break none of its back bonds.", "r²SCAN+rVV10": -1.14, "RPBE": -1.06, "rev-vdW-DF2": -1.09, "HSE06": -1.12}, {"member": "3.0 per nm², or 1/4 for each (1×1) cell of the unreconstructed face", "note": "The added atoms lie on the surface, and break none of its back bonds.", "r²SCAN+rVV10": -1.01, "RPBE": -0.94, "rev-vdW-DF2": -0.96, "HSE06": -1.0}, {"member": "6.0 per nm², or 1/2 for each (1×1) cell of the unreconstructed face", "note": "Back bonds broken in the cell, besides those of the atoms that were exchanged: 3. Added atoms that lie beneath a neighbour: 0. Atoms other than H, N, O, S and halogens that lie over 1.2 Å from the starting places that they best match: 1 Al (up to 5.6 Å; 1 lifted by over 1.5 Å, and at most 2.8). New bonds to the starting surface's terminal groups aren't counted, though those can take part. The starting surface had 2 NH₃ more.", "r²SCAN+rVV10": -0.9, "RPBE": -0.93, "rev-vdW-DF2": -0.86, "HSE06": -0.93}, {"member": "9.0 per nm², or 3/4 for each (1×1) cell of the unreconstructed face", "note": "The added atoms lie on the surface, and break none of its back bonds.", "r²SCAN+rVV10": -0.72, "RPBE": -0.65, "rev-vdW-DF2": -0.68, "HSE06": -0.71}], "agreement": {"margin": 0.03, "all methods": {"on_each_member's_sign": {"agree": 4, "disagree": 0}, "on_each_pair's_order": {"agree": 5, "disagree": 0, "too_close_to_tell": 1}}, "RPBE against r²SCAN+rVV10": {"on_each_member's_sign": {"agree": 4, "disagree": 0}, "on_each_pair's_order": {"agree": 5, "disagree": 0, "too_close_to_tell": 1}, "mean_difference": 0.0475, "mean_absolute_difference_as_percent_of_the_mean_size": 6.6, "mean_absolute_difference_in_changes_between_members_as_percent_of_their_mean_size": 24.1}, "rev-vdW-DF2 against r²SCAN+rVV10": {"on_each_member's_sign": {"agree": 4, "disagree": 0}, "on_each_pair's_order": {"agree": 6, "disagree": 0}, "mean_difference": 0.045, "mean_absolute_difference_as_percent_of_the_mean_size": 4.8, "mean_absolute_difference_in_changes_between_members_as_percent_of_their_mean_size": 2.9}, "HSE06 against r²SCAN+rVV10": {"on_each_member's_sign": {"agree": 4, "disagree": 0}, "on_each_pair's_order": {"agree": 6, "disagree": 0}, "mean_difference": 0.0025, "mean_absolute_difference_as_percent_of_the_mean_size": 1.9, "mean_absolute_difference_in_changes_between_members_as_percent_of_their_mean_size": 10.9}}}, {"quantity": "the rise of the vacuum level over the slab's inside, in eV", "methods_and_checks": [{"for": ["1.0 per nm², or 1/12 for each (1×1) cell of the unreconstructed face", "3.0 per nm², or 1/4 for each (1×1) cell of the unreconstructed face", "9.0 per nm², or 3/4 for each (1×1) cell of the unreconstructed face"], "about": "r²SCAN+rVV10, on the lowest structures that a search on learned potentials and DFT's relaxations found. A mean or a change counts from the starting surface. RPBE, rev-vdW-DF2 and HSE06 are single points on the r²SCAN+rVV10 structures and lattice, and of those only rev-vdW-DF2 has dispersion. The cell keeps the untreated lattice, so a modified layer can be strained. Energies have no zero-point, thermal or spin–orbit terms, and none is a barrier. These values haven't been checked against measurements."}, {"for": ["6.0 per nm², or 1/2 for each (1×1) cell of the unreconstructed face"], "about": "r²SCAN+rVV10, on the lowest structures that a search on learned potentials and DFT's relaxations found. A mean or a change counts from the starting surface. RPBE, rev-vdW-DF2 and HSE06 are single points on the r²SCAN+rVV10 structures and lattice, and of those only rev-vdW-DF2 has dispersion. The cell keeps the untreated lattice, so a modified layer can be strained. Energies have no zero-point, thermal or spin–orbit terms, and none is a barrier. These values haven't been checked against measurements. A rebuilt layer's shift of levels depends on the structure that its search ended in, which all the methods share. In 76 such layers a second search moved it by a mean 22% (0.24 eV) in r²SCAN+rVV10, and by up to 2 eV, with a change of sign. It moved 78 plain overlayers' shifts by a mean 4%, and seven of those by 0.05 to 0.5 eV."}], "members": [{"member": "1.0 per nm², or 1/12 for each (1×1) cell of the unreconstructed face", "r²SCAN+rVV10": 0.53, "RPBE": 0.51, "rev-vdW-DF2": 0.51, "HSE06": 0.54}, {"member": "3.0 per nm², or 1/4 for each (1×1) cell of the unreconstructed face", "r²SCAN+rVV10": 0.97, "RPBE": 0.93, "rev-vdW-DF2": 0.92, "HSE06": 0.99}, {"member": "6.0 per nm², or 1/2 for each (1×1) cell of the unreconstructed face", "r²SCAN+rVV10": 2.09, "RPBE": 2.04, "rev-vdW-DF2": 2.01, "HSE06": 2.14}, {"member": "9.0 per nm², or 3/4 for each (1×1) cell of the unreconstructed face", "r²SCAN+rVV10": 2.22, "RPBE": 2.12, "rev-vdW-DF2": 2.11, "HSE06": 2.27}], "agreement": {"margin": 0.03, "all methods": {"on_each_member's_sign": {"agree": 4, "disagree": 0}, "on_each_pair's_order": {"agree": 6, "disagree": 0}}, "RPBE against r²SCAN+rVV10": {"on_each_member's_sign": {"agree": 4, "disagree": 0}, "on_each_pair's_order": {"agree": 6, "disagree": 0}, "mean_difference": -0.0525, "mean_absolute_difference_as_percent_of_the_mean_size": 3.6, "mean_absolute_difference_in_changes_between_members_as_percent_of_their_mean_size": 4.0}, "rev-vdW-DF2 against r²SCAN+rVV10": {"on_each_member's_sign": {"agree": 4, "disagree": 0}, "on_each_pair's_order": {"agree": 6, "disagree": 0}, "mean_difference": -0.065, "mean_absolute_difference_as_percent_of_the_mean_size": 4.5, "mean_absolute_difference_in_changes_between_members_as_percent_of_their_mean_size": 4.8}, "HSE06 against r²SCAN+rVV10": {"on_each_member's_sign": {"agree": 4, "disagree": 0}, "on_each_pair's_order": {"agree": 6, "disagree": 0}, "mean_difference": 0.0325, "mean_absolute_difference_as_percent_of_the_mean_size": 2.2, "mean_absolute_difference_in_changes_between_members_as_percent_of_their_mean_size": 2.4}}}, {"quantity": "the energy to take off AlCl₃(g), in eV", "methods_and_checks": ["r²SCAN+rVV10. Each value is one local removal from the lowest structure that a search found, with ligands from within 5 Å. What stays behind was only relaxed, so a value is an upper bound, and can jump by several eV between members with the atom that was within reach and how well its hole heals. All the methods share those structures, so their agreement doesn't make such a jump a trend in etching. None has been checked against a measurement. RPBE, rev-vdW-DF2 and HSE06 are single points on the r²SCAN+rVV10 structures and lattice, and of those only rev-vdW-DF2 has dispersion. The cell keeps the untreated lattice, so a modified layer can be strained. Energies have no zero-point, thermal or spin–orbit terms, and none is a barrier."], "members": [{"member": "3.0 per nm², or 1/4 for each (1×1) cell of the unreconstructed face", "note": "Bonds cut: 3 Al–N and 2 Al–Cl. It had 1 of its 3 ligands, and took 2 from other atoms. With the rest in its lowest known form it would be 6.30 eV in r²SCAN+rVV10.", "r²SCAN+rVV10": 7.87, "RPBE": 4.89, "rev-vdW-DF2": 7.29, "HSE06": 6.66}, {"member": "6.0 per nm², or 1/2 for each (1×1) cell of the unreconstructed face", "note": "Bonds cut: 3 Al–N and 2 Al–Cl. It had 1 of its 3 ligands, and took 2 from other atoms.", "r²SCAN+rVV10": 5.39, "RPBE": 3.03, "rev-vdW-DF2": 4.87, "HSE06": 4.47}, {"member": "9.0 per nm², or 3/4 for each (1×1) cell of the unreconstructed face", "note": "Bonds cut: 3 Al–N and 2 Al–Cl. It had 1 of its 3 ligands, and took 2 from other atoms.", "r²SCAN+rVV10": 4.75, "RPBE": 1.76, "rev-vdW-DF2": 4.32, "HSE06": 3.55}], "agreement": {"margin": 0.03, "all methods": {"on_each_member's_sign": {"agree": 3, "disagree": 0}, "on_each_pair's_order": {"agree": 3, "disagree": 0}}, "RPBE against r²SCAN+rVV10": {"on_each_member's_sign": {"agree": 3, "disagree": 0}, "on_each_pair's_order": {"agree": 3, "disagree": 0}, "mean_difference": -2.78, "mean_absolute_difference_as_percent_of_the_mean_size": 46.3, "mean_absolute_difference_in_changes_between_members_as_percent_of_their_mean_size": 20.2}, "rev-vdW-DF2 against r²SCAN+rVV10": {"on_each_member's_sign": {"agree": 3, "disagree": 0}, "on_each_pair's_order": {"agree": 3, "disagree": 0}, "mean_difference": -0.51, "mean_absolute_difference_as_percent_of_the_mean_size": 8.5, "mean_absolute_difference_in_changes_between_members_as_percent_of_their_mean_size": 4.8}, "HSE06 against r²SCAN+rVV10": {"on_each_member's_sign": {"agree": 3, "disagree": 0}, "on_each_pair's_order": {"agree": 3, "disagree": 0}, "mean_difference": -1.11, "mean_absolute_difference_as_percent_of_the_mean_size": 18.5, "mean_absolute_difference_in_changes_between_members_as_percent_of_their_mean_size": 9.3}}}]}